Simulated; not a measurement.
{"subject": "Segregation of Zr to the Σ17 (410)[001] symmetric tilt boundary of Cu (fcc)", "series": ["Guests at the Σ17 (410)[001] symmetric tilt boundary of Cu (fcc), in which the guest changes", "Zr at the grain boundaries of Cu (fcc), in which the boundary changes", "Zr at the Σ17 (410)[001] symmetric tilt boundary of fcc metals, in which the host changes"], "method": "Plane-wave PAW r²SCAN, at a cutoff of 450 eV, with no spin–orbit coupling, zero-point energy or entropy. The periodic cell has 162 sites and one guest for every 0.79 nm² of the boundary, 9.1 Å from its images. Its size is fixed, and its second boundary, whose atoms are held, is 12.0 Å away. The learned potential PET-MAD proposed forms at the boundary from 24 starts. r²SCAN relaxed 7 of those forms, mostly the likeliest to be lowest. The perfect crystal, in a cell of 108 sites, was searched likewise. The starts had the guest both on sites and in holes, and an atom that it replaces goes to the perfect crystal. A guest beside a vacancy wasn't tried, and a large one may lie lower there. Relaxations ran to 0.015 eV/Å, looser than the program's default, on 4 k-points with a Gaussian smearing of 0.25 eV. Each energy is a single point on 32 k-points, at a smearing of 0.15 eV, with a search for lower electronic states, extrapolated to no smearing. In those the program solves a few k-points and interpolates to the rest, which isn't its default, and the search's trials take a coarser mesh. The other cells' meshes are about as dense. The other methods are such single points on r²SCAN's lowest structures, scaled to their own volume of Cu: PBEsol (360 eV, lengths × 0.9964) and RPBE (360 eV, lengths × 1.0269). Neighbours are an element's atoms up to 1.25 times as far as its nearest. A segregation energy is a form's energy less that of the guest's lowest form in the perfect crystal, so a negative one means that the boundary binds it. Whether the guest would dissolve or precipitate isn't tested.", "known_errors": "In our tests on 14 cases in metals, twice the area moved the lowest segregation energy by 0.04 eV on average (6% of the mean size, and at most 0.20 eV), and the change in the work of separation by 0.05 eV on average (5% of the mean size, and at most 0.39 eV). Harder searches on other potentials found a form over 0.05 eV lower, in the bulk or at the boundary, in none of 40 random cases, and on the faces in 1 of 40.", "lab_check": "This sort missed its lab check, of segregation energies in metals. Differences between guests' enthalpies in one metal were off by 0.43 eV, or 139% of their measured size. The median of three of our higher-energy boundaries stood for a polycrystal. Ours is the lowest site's energy at 0 K, while a measurement is made hot, and averages over many sites.", "clean_boundary": {"method": "r²SCAN", "crystal": "fcc", "sigma": 17, "disorientation_deg": 28.07, "energy_J_m2": 0.984, "excess_volume_A": 0.25, "work_of_separation_J_m2": 2.79, "roomiest_hole_radius_A": 2.03, "roomiest_hole_radius_in_the_bulk_A": 1.79, "repeat_in_coincidence_cells": 1, "found_by": "A search of 1,750 trials on interatomic potentials, ranked by the learned PET-MAD, varied the grains' slide, the boundary's number of atoms and its repeat, at the crystal's composition. r²SCAN relaxed the lowest candidates, and this is the lowest of those that ended soundly, or the simplest that ties with it."}, "in_the_perfect_crystal": [{"form": "in place of Cu", "r²SCAN": {"site_without_the_guest": {"neighbours": "12 Cu at a mean 2.53 Å", "Voronoi_volume_A3": 11.4}, "guest_to_neighbours_A": {"Cu": [2.63, 2.63, 2.63, 2.63, 2.63, 2.63, 2.63, 2.63, 2.63, 2.63, 2.63, 2.63]}, "guest_Voronoi_volume_A3": 12.9, "largest_move_of_the_host_A": 0.11, "guest_Bader_charge_e": 1.51}}], "at_the_boundary": [{"form": "in place of Cu, on the plane (the roomiest site)", "such_places_per_nm2": 3.79, "r²SCAN": {"site_without_the_guest": {"neighbours": "14 Cu at a mean 2.78 Å", "Voronoi_volume_A3": 14.5}, "guest_to_neighbours_A": {"Cu": [2.72, 2.72, 2.73, 2.73, 2.74, 2.74, 2.89, 2.9, 2.93, 2.93, 2.93, 2.94, 2.94, 2.94]}, "guest_Voronoi_volume_A3": 15.7, "largest_move_of_the_host_A": 0.14, "guest_Bader_charge_e": 1.65, "segregation_energy_eV": -1.8}}, {"form": "on a site of Cu, whose atom it has pushed into a hole, on the plane", "such_places_per_nm2": 3.79, "r²SCAN": {"site_without_the_guest": {"neighbours": "14 Cu at a mean 2.78 Å", "Voronoi_volume_A3": 14.5}, "guest_off_that_site_A": 0.34, "guest_to_neighbours_A": {"Cu": [2.41, 2.57, 2.57, 2.75, 2.75, 2.89, 2.89, 2.9, 2.9, 2.97, 2.98, 2.98, 2.98]}, "guest_Voronoi_volume_A3": 14.8, "largest_move_of_the_host_but_for_the_pushed_atom_A": 0.28, "guest_Bader_charge_e": 1.61, "segregation_energy_eV": -0.88}}, {"form": "in place of Cu, on the plane", "such_places_per_nm2": 3.79, "r²SCAN": {"site_without_the_guest": {"neighbours": "12 Cu at a mean 2.58 Å", "Voronoi_volume_A3": 12.3}, "guest_to_neighbours_A": {"Cu": [2.63, 2.68, 2.72, 2.72, 2.74, 2.74, 2.74, 2.74, 2.77, 2.77, 2.83, 2.89, 3.12]}, "guest_Voronoi_volume_A3": 14.7, "largest_move_of_the_host_A": 0.44, "guest_Bader_charge_e": 1.58, "segregation_energy_eV": -0.75}}, {"form": "in place of Cu, 1.5 Å from the plane", "such_places_per_nm2": 7.59, "r²SCAN": {"site_without_the_guest": {"neighbours": "11 Cu at a mean 2.51 Å", "Voronoi_volume_A3": 11.8}, "guest_off_that_site_A": 0.4, "guest_to_neighbours_A": {"Cu": [2.52, 2.52, 2.58, 2.66, 2.67, 2.72, 2.72, 2.78, 2.81, 2.81, 2.82, 2.82, 3.11]}, "guest_Voronoi_volume_A3": 13.9, "largest_move_of_the_host_A": 0.34, "guest_Bader_charge_e": 1.59, "segregation_energy_eV": -0.4}}, {"form": "in place of Cu, 2.7 Å from the plane", "such_places_per_nm2": 7.59, "r²SCAN": {"site_without_the_guest": {"neighbours": "12 Cu at a mean 2.55 Å", "Voronoi_volume_A3": 11.6}, "guest_to_neighbours_A": {"Cu": [2.58, 2.61, 2.62, 2.62, 2.63, 2.63, 2.72, 2.72, 2.75, 2.75, 2.81, 2.92, 3.07]}, "guest_Voronoi_volume_A3": 13.8, "largest_move_of_the_host_A": 0.37, "guest_Bader_charge_e": 1.52, "segregation_energy_eV": -0.4}}, {"form": "in place of Cu, 2.2 Å from the plane", "such_places_per_nm2": 7.59, "r²SCAN": {"site_without_the_guest": {"neighbours": "12 Cu at a mean 2.58 Å", "Voronoi_volume_A3": 11.9}, "guest_to_neighbours_A": {"Cu": [2.49, 2.57, 2.57, 2.63, 2.66, 2.66, 2.69, 2.73, 2.73, 2.78, 2.93, 2.94]}, "guest_Voronoi_volume_A3": 13.8, "largest_move_of_the_host_A": 0.22, "guest_Bader_charge_e": 1.51, "segregation_energy_eV": -0.34}}, {"form": "in place of Cu, on the plane (the tightest site)", "such_places_per_nm2": 3.79, "r²SCAN": {"site_without_the_guest": {"neighbours": "10 Cu at a mean 2.42 Å", "Voronoi_volume_A3": 10.8}, "guest_to_neighbours_A": {"Cu": [2.53, 2.53, 2.55, 2.55, 2.55, 2.55, 2.56, 2.56, 2.71, 2.71]}, "guest_Voronoi_volume_A3": 13.1, "largest_move_of_the_host_A": 0.25, "guest_Bader_charge_e": 1.44, "segregation_energy_eV": 0.77}}], "lowest_form": {"segregation_energy_eV": {"r²SCAN": -1.8, "PBEsol": -1.77, "RPBE": -1.45}, "agreement": "The methods agree on the sign. In r²SCAN, PBEsol and RPBE the boundary binds the guest. They span 0.35 eV, or 19% of the largest."}, "cohesion": {"method": "The cell is parted at the weakest cut that was found for the clean boundary (others may be as weak) by 13 Å of vacuum, with a dipole correction, and relaxed. The change in the work of separation is the guest's energy on the faces less that in its lowest form at the boundary (Rice and Wang's measure), so a positive one strengthens it and a negative one embrittles it. This is ideal brittle parting, with no plasticity, and it matters only as far as the guest gathers there. r²SCAN relaxed 3 of the potential's forms on the faces.", "lab_check": "This sort passed its lab check, of the sign of a guest's effect on cohesion in metals. Most of those measurements are loose, and the size of the change is unchecked.", "with_the_guest_in_its_lowest_form_on_or_just_under_either_face": {"form": "in place of Cu, 0.4 Å beneath the outermost plane of a face, though open to the vacuum", "r²SCAN": {"site_without_the_guest": {"neighbours": "8 Cu at a mean 2.50 Å"}, "guest_off_that_site_A": 0.45, "guest_to_neighbours_A": {"Cu": [2.65, 2.65, 2.68, 2.69, 2.76, 2.77, 2.78, 2.79]}, "largest_move_of_the_host_A": 0.19, "guest_Bader_charge_e": 1.49, "change_in_work_function_eV": -0.26, "segregation_energy_eV": -0.54}, "change_in_work_of_separation_eV_per_guest": {"r²SCAN": 1.25, "PBEsol": 1.3, "RPBE": 1.34}, "at_this_coverage": {"r²SCAN": {"J_m2": 0.25, "percent_of_the_clean_work": 9.1}}, "agreement": "The methods agree on the sign. In r²SCAN, PBEsol and RPBE it raises the work of separation of the boundary. They span 0.09 eV, or 7% of the largest."}, "with_the_guest_left_where_that_cut_finds_it": "the same form"}, "structure": {"about": "The lowest form at the boundary, relaxed in r²SCAN, in Å, from the guest outwards. The boundary is normal to z.", "cell": [[5.363, -7.371, 0.0], [5.363, 7.371, 0.0], [0.0, 0.0, 23.923]], "atoms": "Zr 0.00 0.00 0.00; Cu -1.87 -1.97 0.01; Cu 1.87 -1.97 0.00; Cu 1.91 1.56 -1.18; Cu -1.91 1.56 -1.18; Cu 1.91 1.56 1.18; Cu -1.91 1.56 1.19; Cu 0.00 -2.21 -1.87; Cu 0.00 -2.21 1.88; Cu 0.00 1.09 -2.72; Cu 1.84 -0.61 -2.20; Cu -1.84 -0.61 -2.20; Cu 0.00 1.09 2.73; Cu -1.84 -0.61 2.21; Cu 1.84 -0.61 2.21; Cu -3.57 -0.07 0.02; Cu 3.58 -0.07 -0.01; Cu 0.00 3.25 -1.53; Cu 0.00 3.26 1.54; Cu 0.00 -3.68 0.00; Cu -1.77 3.63 0.00; Cu 1.77 3.64 0.00; Cu 0.00 -1.01 -4.02; Cu 0.00 -1.01 4.03; Cu -3.60 -2.26 -1.87; Cu 3.60 -2.25 -1.87; Cu -3.60 -2.25 1.87; Cu 3.60 -2.26 1.87; Cu 1.77 -4.03 -1.56; Cu -1.76 -4.04 -1.55; Cu -1.77 -4.03 1.56; Cu 1.77 -4.03 1.56; Cu 3.62 1.11 -2.78; Cu -1.79 2.91 -3.23; Cu 1.79 2.91 -3.23; Cu -3.61 1.11 -2.79; Cu -3.62 1.11 2.79; Cu 1.79 2.91 3.23; Cu 3.62 1.11 2.80; Cu -1.80 2.91 3.23; Cu 1.79 0.70 -4.44; Cu -1.79 0.70 -4.44; Cu -1.79 0.70 4.45; Cu 1.79 0.70 4.45; Cu -1.79 -2.71 -3.63; Cu 1.79 -2.71 -3.63; Cu -1.79 -2.71 3.64; Cu 1.79 -2.71 3.64; Cu 0.00 5.45 0.00; Cu 0.00 2.45 -4.91; Cu 0.00 2.45 4.91; Cu 3.59 -1.03 -4.04; Cu -3.59 -1.03 -4.04; Cu 0.00 -4.46 -3.23; Cu 3.59 -1.03 4.05; Cu -3.59 -1.03 4.05; Cu 0.00 -4.46 3.24; Cu 0.00 4.64 -3.62; Cu 0.00 4.64 3.63; Cu 0.01 -5.83 -1.15; Cu 0.00 -5.83 1.16; Cu 0.00 0.28 -6.18; Cu -0.01 0.28 6.19; Cu 1.79 -1.44 -5.78; Cu -1.79 -1.44 -5.78; Cu 0.00 -3.16 -5.36; Cu 1.78 -1.44 5.79; Cu -1.79 -1.44 5.79; Cu 0.00 -3.16 5.37; Cu 1.78 4.20 -5.37; Cu -1.79 4.20 -5.37; Cu 1.78 4.20 5.37; Cu -1.79 4.20 5.37; Cu 0.00 6.77 -2.19; Cu 0.00 6.76 2.20; Cu 1.78 2.00 -6.61; Cu -1.79 2.00 -6.61; Cu 1.78 2.01 6.62; Cu -1.79 2.01 6.62; Cu 3.57 0.28 -6.19; Cu -3.58 0.28 -6.20; Cu 3.57 0.28 6.20; Cu -3.58 0.28 6.20; Cu -1.79 -4.91 -4.92; Cu 1.79 -4.91 -4.92; Cu 1.78 -4.91 4.92; Cu -1.79 -4.91 4.93; Cu -0.01 -1.86 -7.53; Cu -0.01 -1.86 7.54; Cu -0.01 3.75 -7.08; Cu -0.01 3.75 7.08; Cu 0.00 -6.68 -4.48; Cu 0.00 -6.68 4.49; Cu 1.78 -0.15 -7.94; Cu -1.79 -0.15 -7.94; Cu 1.78 -3.61 -7.08; Cu -1.79 -3.61 -7.08; Cu 1.78 -0.14 7.95; Cu 1.78 -3.61 7.08; Cu -1.79 -0.14 7.95; Cu -1.80 -3.61 7.08; Cu 0.00 5.92 -5.80; Cu 0.00 5.92 5.81; Cu -0.01 1.55 -8.35; Cu -0.01 1.55 8.36; Cu 0.00 -5.36 -6.62; Cu 0.00 -5.36 6.63; Cu 3.57 -1.86 -7.53; Cu -3.58 -1.86 -7.53; Cu 3.57 -1.86 7.54; Cu -3.58 -1.86 7.54; Cu 3.57 1.56 -8.35; Cu -3.58 1.56 -8.35; Cu 3.57 1.56 8.36; Cu -3.58 1.56 8.36; Cu 1.78 3.30 -8.76; Cu -1.79 3.30 -8.76; Cu 1.78 3.30 8.77; Cu -1.79 3.30 8.77; Cu -0.01 -4.07 -8.76; Cu 1.78 -2.26 -9.23; Cu -0.01 -4.07 8.77; Cu -1.79 -2.26 -9.23; Cu 1.78 -2.26 9.24; Cu -1.79 -2.26 9.24; Cu -0.01 -0.55 -9.77; Cu -0.01 -0.55 9.78; Cu 1.78 1.06 -10.11; Cu -1.80 1.06 -10.11; Cu 1.78 1.06 10.12; Cu -1.80 1.06 10.12; Cu 3.57 -0.55 -9.77; Cu -3.58 -0.55 -9.77; Cu 3.57 -0.55 9.78; Cu -3.58 -0.55 9.78; Cu -0.01 5.12 -9.23; Cu -0.01 5.12 9.24; Cu -0.01 7.23 -7.94; Cu -0.01 7.23 7.95; Cu -0.01 2.90 -10.43; Cu -0.01 2.90 10.44; Cu -0.01 -2.69 -10.80; Cu -0.01 -2.69 10.81; Cu 1.78 -4.47 -10.43; Cu -1.80 -4.47 -10.43; Cu 1.78 -4.47 10.44; Cu -1.80 -4.47 10.44; Cu 1.78 4.68 -10.80; Cu -1.80 4.68 -10.80; Cu -0.01 -6.31 -10.11; Cu 1.78 4.68 10.81; Cu -1.80 4.68 10.81; Cu -0.01 -6.31 10.12; Cu -0.01 0.74 -11.96; Cu 1.78 -1.11 -11.96; Cu -1.80 -1.11 -11.96; Cu 1.78 2.54 -11.96; Cu -1.80 2.54 -11.96; Cu 3.57 0.74 -11.96; Cu -3.58 0.74 -11.96; Cu -0.01 -4.83 -11.96; Cu -0.01 6.26 -11.96"}, "run_times": ["relaxations with the learned potential PET-MAD, which propose the guest's sites, 3 runs (108 to 162 atoms): 88 to 277 s each on 16 vCPUs (AMD EPYC).", "r²SCAN relaxation, 13 runs (108 to 163 atoms): 95 to 485 s each on 8 vCPUs (AMD EPYC, Intel Xeon).", "r²SCAN single point, with a search for lower electronic states, in the DFT code, 9 runs (108 to 163 atoms): 354 to 1,514 s each on 16 vCPUs (AMD EPYC, Intel Xeon).", "PBEsol stresses of the perfect crystal, for its lattice, in the DFT code (1 atoms): 4 s on 16 vCPUs (AMD EPYC).", "PBEsol single point, with a search for lower electronic states, in the DFT code, 2 runs (108 atoms): 319 to 585 s each on 8 vCPUs (AMD EPYC).", "RPBE stresses of the perfect crystal, for its lattice, in the DFT code (1 atoms): 5 s on 16 vCPUs (AMD EPYC).", "RPBE single point, with a search for lower electronic states, in the DFT code, 2 runs (108 atoms): 466 to 680 s each on 8 vCPUs (AMD EPYC, Intel Xeon).", "r²SCAN single point, with a search for lower electronic states, in the DFT code, 2 runs (162 atoms): 61 to 83 s each on one H200.", "PBEsol single point, with a search for lower electronic states, in the DFT code, 2 runs (162 atoms): 28 to 38 s each on one H100.", "PBEsol single point, with a search for lower electronic states, in the DFT code (162 atoms): 546 s on 16 vCPUs (AMD EPYC).", "RPBE single point, with a search for lower electronic states, in the DFT code, 2 runs (162 atoms): 29 to 42 s each on one H100.", "RPBE single point, with a search for lower electronic states, in the DFT code (162 atoms): 647 s on 16 vCPUs (Intel Xeon).", "r²SCAN relaxation (162 atoms): 13 s on one H200.", "r²SCAN relaxation, 4 runs (162 atoms): 12 to 15 s each on one H100.", "r²SCAN single point, with a search for lower electronic states, in the DFT code, 2 runs (162 atoms): 88 to 96 s each on one H100.", "PBEsol single point, with a search for lower electronic states, in the DFT code (162 atoms): 30 s on one H200.", "RPBE single point, with a search for lower electronic states, in the DFT code (162 atoms): 32 s on one H200."]}